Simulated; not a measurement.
{"formula": "FrRb2Au3P2", "space_group": "R-3m", "property": "effective masses", "method": {"name": "r²SCAN+rVV10 without spin–orbit coupling or phonons, as the bare bands' conductivity masses, averaged over each edge's carriers at 300 K", "program": "The DFT code and BoltzTraP2 26.3.1", "known_error": "In our tests against HSE06 with spin–orbit coupling, r²SCAN's mean masses were 8% off for the electrons of 12 semiconductors and 13% off for the holes of nine, which were mostly too light."}, "notes": ["A carrier's mass is the harmonic mean over directions.", "The distance to the next band is the least at one k-point, among the states within 0.1 eV of the edge.", "Spin–orbit coupling on its heavy atoms can change the masses markedly.", "Coordinates of k are in the reciprocal axes of the conventional cell.", "The remaining notes are on the crystal's structure and ground state.", "Nearly all the compounds of Fr from which the hull is built are copies of like elements' compounds, so a missing competing phase is likelier than usual.", "The gap in r²SCAN+rVV10 is typically 20 to 30% too narrow, by our tests."], "values": {"electron_mass_mₑ": 0.34, "electron_masses_by_direction_mₑ": {"in the ab plane": 0.33, "along c": 0.37}, "electron_density_of_states_mass_mₑ": 0.86, "effective_density_of_conduction_states_at_300_K_per_cm3": 2e+19, "conduction_bottom_at": "zone-boundary point k = (0, 0.5, 1)", "distance_to_the_next_conduction_band_eV": 0.25, "hole_mass_mₑ": 0.76, "hole_masses_by_direction_mₑ": {"in the ab plane": 0.84, "along c": 0.64}, "hole_density_of_states_mass_mₑ": 2.0, "effective_density_of_valence_states_at_300_K_per_cm3": 7.2e+19, "valence_top_at": "zone-boundary point k = (0, 0.5, 1)", "distance_to_the_next_valence_band_eV": 0.24}, "structure": {"cell": {"a": 6.32, "c": 20.272}, "sites": [["Fr", "3a", 0, 0, 0], ["Rb", "6c", 0, 0, 0.4123], ["Au", "9d", 0.5, 0, 0.5], ["P", "6c", 0, 0, 0.2435]], "relaxed_in": "r²SCAN+rVV10", "starting_structure": "a guess, made by putting other elements into another crystal's structure, with its cell estimated from like compounds, by learned potentials and a fit to DFT's volumes"}, "ground_state": {"method": "r²SCAN+rVV10", "program": "dft", "energy_above_hull_meV_per_atom": 0, "magnetic_order": "none"}, "run_times": {"this_property": ["r²SCAN+rVV10 single point with band energies (8 atoms, 50 k-points, bands at 32 k-points): 23 s on 4 vCPUs (AMD EPYC).", "r²SCAN+rVV10 single point with band energies, 5 runs (8 atoms, 50 k-points): from 17 s (bands at 188 k-points) to 27 s (bands at 320 k-points) on 16 vCPUs, summing to 1.8 min.", "BoltzTraP2, band interpolation and Boltzmann transport (8 atoms, 5 bands, 679 irreducible k-points): 19 s on 4 vCPUs (AMD EPYC).", "Together these used 31 vCPU-minutes."]}}